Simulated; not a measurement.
{"series": "Thermal ALD on CoSi₂(111) from Co(tmeda)Cl2", "what_changes": "the co-reactant", "about": "These values are gathered from the members' own records, and the series may have further members that aren't given here. A pair of members is compared in the methods that have both. The methods disagree on it if two put it in opposite orders, each by more than any stated margin, and it's otherwise too close to tell if one is within that margin. Signs are counted likewise. A percentage is null where the mean size is within the margin. Agreement between methods doesn't show that they're right.", "quantities": [{"quantity": "the lowest temperature at which the film grows, limited or not, in K", "methods_and_checks": ["Our own mean-field simulations of thermal ALD on one face of the film, every 25 °C from 50 to 650 °C, with rate constants from plane-wave DFT: rev-vdW-DF2's structures and vibrations, and each functional's single points. The model has only the film's own surface and buries free carbon only where a quantity says so, so it can miss the decomposition that ends a real window. It assumes that by-products never return, so that an uphill cycle can run, that a dose of Si or B limits itself, and that just one layer of a compound film can react in a cycle, and mixes freely. It also assumes that H and a co-reactant's own species don't crowd the precursor's, though in DFT's layers they do. Many windows rest on that, so a note gives rev-vdW-DF2's value with shared crowding where it differs. Each cycle has its own list of steps, whose choice can change a carbon-bearing precursor's growth hundreds of times, and decide whether there is any. A full layer can jam, since a step's products need their whole size in it, which can give a false lack of growth. Growth can be very sensitive to those sizes: making one residue 7% smaller cut one cycle's a hundredfold, and giving fragments that differ only in H their own sizes, in place of one, moved some onsets by over 200 K, in several functionals alike. Growth counts as the film's where it's near its composition, the precursor doesn't go on depositing with its residues, and no one foreign solid stays favoured, with over one atom a nm² of its foreign elements on the face, through all the doses (in unlimited growth, the precursor's) of the last cycle, or of most of the last ones where they swing. One usually is after some dose, so a real film may be impure. Growth doesn't count as self-limited where a longer dose of the precursor, or of a co-reactant with Al or Zn, was found to raise the deposit steeply, to several layers. All four functionals put every checked deposition from a halide, a carbonyl or RuO4 too far uphill, by about half of its enthalpy's mean size, so a lack of growth, or etching, may be false even where they agree. This model missed our pass mark against published processes (70% of each outcome right, and temperatures within 50 K, better than guessing their median and 75% in order). So did an earlier version, whose cases guided its changes. It ran at its own doses, on flat faces, and is fitted to no case, but wasn't built blind to any. Growth counted, self-limited or not, at any temperature that the paper tried, unless one foreign solid stayed favoured. The figures are rev-vdW-DF2's. Its new cases are too few for a pass. Of 6 processes that grew the metal, it grew it in 3, but all of those are just old cases with one more dose. In 6 that grew an oxide or a nitride, it grew no metal, but nothing else either. For 7 precursors, its temperatures of decomposition were a mean 219 K from the published ones (42% of the absolute temperature; +162 K with its sign), or 120 K (23%; +40 K) if their carbon can become graphite, against 85 K for guessing their median. Many of the published ones are only upper bounds, and one is disputed. On the old cases, which are no test of the changes, it grew the metal in 19 of the 24 that did (RPBE in 4, and rev-vdW-DF2 in 2 if every adsorbate crowds every other), and wrongly in 3 of the 11 that didn't. It was off by 78 K (16%; +58 K) in 18 lowest reported temperatures of growth, against 47 K for guessing, and by 267 K (50%; +255 K) in 8 of decomposition, or 126 K (24%; +37 K) with graphite, against 86 K. Temperatures outside 50 to 650 °C count as those ends, and without graphite 9 of the 15 precursors didn't decompose below 650 °C. Most of the processes that grew the metal burn the ligands of Ru, Rh or Ir, and none confirms the model's growth from a chloride, or of a silicide or an aluminide. The model also missed our pass mark on published processes for Co, Cu, Ni, Pt, W and four nitrides, with no silicide or aluminide among them. They were listed beforehand, but the model was then changed after runs on closely related cycles, and a few weren't calculated. In rev-vdW-DF2 it grew the metal in 13 of 15 that did (7 if every adsorbate crowds every other, and 4 in RPBE), though two of those were only a Cu precursor's own decomposition. The count stayed at 13 until more of nitrogen's steps were added, which made it 14, but that came after these results had been seen, so the gain is no test. It grew the metal in just 2 of 12 more that had been set aside as poorer tests. It grew a conducting nitride in 2 of 10 that did, and only from 450 °C. Of 28 that gave an oxide, another nitride or nothing, it wrongly grew the conductor in 11 (4 with that crowding), and nothing in 14. With O₂ or O₃ as the only co-reactant, all 12 processes of Co, Cu, Ni and W really gave oxides, but it gave the metal in 7. It was off by a mean 122 K (23% of the absolute temperature; +89 K with its sign) in 11 lowest reported temperatures of growth, most of all on the nitrides, against 79 K for guessing their median. In 11 temperatures of decomposition, many only bounds and none on Cu or Ni, it was off by 264 K (51%; +264 K), or 135 K (26%; +84 K) with graphite, against 66 K. Those figures count as 650 °C the 2 that didn't grow below that, and the 7 that didn't decompose (1 with graphite)."], "members": [{"member": "Si2Cl6 and then H2", "note": "None up to 923 K in rev-vdW-DF2, r²SCAN+rVV10, optB88-vdW and RPBE. Any metal from the precursor by itself grows at this compound face's rates, though it would soon cover the face, so such growth may be false. As the precursor lands, a ligand already lets go of much of its hold on the metal, so its binding includes that, and its first barriers aren't those of the whole molecule. Whether a search finds such a form is partly chance, and can make similar precursors' binding differ by over 2 eV. The precursor's carbon has no sink in the model's main runs, so any that stays shuts the face, and limits the growth by assumption. A lack of deposition by the precursor alone, or a window's upper end, is therefore no sign that it's stable. In the other limit, if its carbon can also become graphite with no barrier, which may be too easy, the precursor alone first goes on depositing at 450 °C in rev-vdW-DF2. Near or below the simulated amounts of Cl*, DFT's layers rebuild the face or react, so their saturation is unsure, and a real face may go on reacting."}, {"member": "Si2H6", "note": "With shared crowding, 398 K. Any metal from the precursor by itself grows at this compound face's rates, though it would soon cover the face, so such growth may be false. As the precursor lands, a ligand already lets go of much of its hold on the metal, so its binding includes that, and its first barriers aren't those of the whole molecule. Whether a search finds such a form is partly chance, and can make similar precursors' binding differ by over 2 eV. The precursor's carbon has no sink in the model's main runs, so any that stays shuts the face, and limits the growth by assumption. A lack of deposition by the precursor alone, or a window's upper end, is therefore no sign that it's stable. In the other limit, if its carbon can also become graphite with no barrier, which may be too easy, the precursor alone first goes on depositing at 450 °C in rev-vdW-DF2. In rev-vdW-DF2 at 150 to 400 °C a dose converts or removes nearly all of the main solid in the one layer within reach, so with a deeper reach it might go on. Near or below the simulated amounts of Cl*, DFT's layers rebuild the face or react, so their saturation is unsure, and a real face may go on reacting.", "rev-vdW-DF2": 348.0, "r²SCAN+rVV10": 473.0, "optB88-vdW": 373.0, "RPBE": 448.0}, {"member": "Si3H8", "note": "None up to 923 K in RPBE. With shared crowding, 523 K. Any metal from the precursor by itself grows at this compound face's rates, though it would soon cover the face, so such growth may be false. As the precursor lands, a ligand already lets go of much of its hold on the metal, so its binding includes that, and its first barriers aren't those of the whole molecule. Whether a search finds such a form is partly chance, and can make similar precursors' binding differ by over 2 eV. The precursor's carbon has no sink in the model's main runs, so any that stays shuts the face, and limits the growth by assumption. A lack of deposition by the precursor alone, or a window's upper end, is therefore no sign that it's stable. In the other limit, if its carbon can also become graphite with no barrier, which may be too easy, the precursor alone first goes on depositing at 450 °C in rev-vdW-DF2. Near or below the simulated amounts of Cl*, DFT's layers rebuild the face or react, so their saturation is unsure, and a real face may go on reacting.", "rev-vdW-DF2": 498.0, "r²SCAN+rVV10": 573.0, "optB88-vdW": 473.0}, {"member": "SiCl4 and then H2", "note": "None up to 923 K in rev-vdW-DF2, r²SCAN+rVV10, optB88-vdW and RPBE. Any metal from the precursor by itself grows at this compound face's rates, though it would soon cover the face, so such growth may be false. As the precursor lands, a ligand already lets go of much of its hold on the metal, so its binding includes that, and its first barriers aren't those of the whole molecule. Whether a search finds such a form is partly chance, and can make similar precursors' binding differ by over 2 eV. The precursor's carbon has no sink in the model's main runs, so any that stays shuts the face, and limits the growth by assumption. A lack of deposition by the precursor alone, or a window's upper end, is therefore no sign that it's stable. In the other limit, if its carbon can also become graphite with no barrier, which may be too easy, the precursor alone first goes on depositing at 450 °C in rev-vdW-DF2. Near or below the simulated amounts of Cl*, DFT's layers rebuild the face or react, so their saturation is unsure, and a real face may go on reacting."}, {"member": "SiH2Cl2", "note": "None up to 923 K in RPBE. With shared crowding, none. Any metal from the precursor by itself grows at this compound face's rates, though it would soon cover the face, so such growth may be false. As the precursor lands, a ligand already lets go of much of its hold on the metal, so its binding includes that, and its first barriers aren't those of the whole molecule. Whether a search finds such a form is partly chance, and can make similar precursors' binding differ by over 2 eV. The precursor's carbon has no sink in the model's main runs, so any that stays shuts the face, and limits the growth by assumption. A lack of deposition by the precursor alone, or a window's upper end, is therefore no sign that it's stable. In the other limit, if its carbon can also become graphite with no barrier, which may be too easy, the precursor alone first goes on depositing at 450 °C in rev-vdW-DF2. Near or below the simulated amounts of Cl*, DFT's layers rebuild the face or react, so their saturation is unsure, and a real face may go on reacting.", "rev-vdW-DF2": 623.0, "r²SCAN+rVV10": 773.0, "optB88-vdW": 623.0}, {"member": "SiH2I2", "note": "None up to 923 K in rev-vdW-DF2 and RPBE. How much of it would form wasn't calculated. Any metal from the precursor by itself grows at this compound face's rates, though it would soon cover the face, so such growth may be false. As the precursor lands, a ligand already lets go of much of its hold on the metal, so its binding includes that, and its first barriers aren't those of the whole molecule. Whether a search finds such a form is partly chance, and can make similar precursors' binding differ by over 2 eV. The precursor's carbon has no sink in the model's main runs, so any that stays shuts the face, and limits the growth by assumption. A lack of deposition by the precursor alone, or a window's upper end, is therefore no sign that it's stable. In the other limit, if its carbon can also become graphite with no barrier, which may be too easy, the precursor alone first goes on depositing at 450 °C in rev-vdW-DF2. At 500 °C in optB88-vdW the cycles don't settle, but swing, and their mean is given. Such swings need the model's uniform layer, and may not be real. Near or below the simulated amounts of Cl*, DFT's layers rebuild the face or react, so their saturation is unsure, and a real face may go on reacting.", "optB88-vdW": 773.0}, {"member": "SiH3CH3", "note": "With shared crowding, 598 K. Any metal from the precursor by itself grows at this compound face's rates, though it would soon cover the face, so such growth may be false. As the precursor lands, a ligand already lets go of much of its hold on the metal, so its binding includes that, and its first barriers aren't those of the whole molecule. Whether a search finds such a form is partly chance, and can make similar precursors' binding differ by over 2 eV. The precursor's carbon has no sink in the model's main runs, so any that stays shuts the face, and limits the growth by assumption. A lack of deposition by the precursor alone, or a window's upper end, is therefore no sign that it's stable. In the other limit, if its carbon can also become graphite with no barrier, which may be too easy, the precursor alone first goes on depositing at 450 °C in rev-vdW-DF2. Near or below the simulated amounts of Cl*, DFT's layers rebuild the face or react, so their saturation is unsure, and a real face may go on reacting.", "rev-vdW-DF2": 548.0, "r²SCAN+rVV10": 573.0, "optB88-vdW": 548.0, "RPBE": 923.0}, {"member": "SiH3Cl", "note": "With shared crowding, 548 K. Any metal from the precursor by itself grows at this compound face's rates, though it would soon cover the face, so such growth may be false. As the precursor lands, a ligand already lets go of much of its hold on the metal, so its binding includes that, and its first barriers aren't those of the whole molecule. Whether a search finds such a form is partly chance, and can make similar precursors' binding differ by over 2 eV. The precursor's carbon has no sink in the model's main runs, so any that stays shuts the face, and limits the growth by assumption. A lack of deposition by the precursor alone, or a window's upper end, is therefore no sign that it's stable. In the other limit, if its carbon can also become graphite with no barrier, which may be too easy, the precursor alone first goes on depositing at 450 °C in rev-vdW-DF2. In rev-vdW-DF2 at 200 to 400 °C a dose converts or removes nearly all of the main solid in the one layer within reach, so with a deeper reach it might go on. Near or below the simulated amounts of Cl*, DFT's layers rebuild the face or react, so their saturation is unsure, and a real face may go on reacting.", "rev-vdW-DF2": 473.0, "r²SCAN+rVV10": 523.0, "optB88-vdW": 448.0, "RPBE": 748.0}, {"member": "SiH3N(CH3)2", "note": "None up to 923 K in RPBE. With shared crowding, 548 K. At 300 °C rev-vdW-DF2 favours solid C after SiH3N(CH3)2, by 0.87 eV an atom. The model keeps such atoms on top, for another dose to remove, so a real film may be less pure, or that solid. Any metal from the precursor by itself grows at this compound face's rates, though it would soon cover the face, so such growth may be false. As the precursor lands, a ligand already lets go of much of its hold on the metal, so its binding includes that, and its first barriers aren't those of the whole molecule. Whether a search finds such a form is partly chance, and can make similar precursors' binding differ by over 2 eV. The precursor's carbon has no sink in the model's main runs, so any that stays shuts the face, and limits the growth by assumption. A lack of deposition by the precursor alone, or a window's upper end, is therefore no sign that it's stable. In the other limit, if its carbon can also become graphite with no barrier, which may be too easy, the precursor alone first goes on depositing at 450 °C in rev-vdW-DF2. At 200 °C in rev-vdW-DF2 the cycles don't settle, but swing, and their mean is given. Such swings need the model's uniform layer, and may not be real. In rev-vdW-DF2 at 200 to 400 °C a dose converts or removes nearly all of the main solid in the one layer within reach, so with a deeper reach it might go on. Near or below the simulated amounts of Cl*, DFT's layers rebuild the face or react, so their saturation is unsure, and a real face may go on reacting.", "rev-vdW-DF2": 473.0, "r²SCAN+rVV10": 623.0, "optB88-vdW": 498.0}, {"member": "SiH4", "note": "With shared crowding, 398 K. Any metal from the precursor by itself grows at this compound face's rates, though it would soon cover the face, so such growth may be false. As the precursor lands, a ligand already lets go of much of its hold on the metal, so its binding includes that, and its first barriers aren't those of the whole molecule. Whether a search finds such a form is partly chance, and can make similar precursors' binding differ by over 2 eV. The precursor's carbon has no sink in the model's main runs, so any that stays shuts the face, and limits the growth by assumption. A lack of deposition by the precursor alone, or a window's upper end, is therefore no sign that it's stable. In the other limit, if its carbon can also become graphite with no barrier, which may be too easy, the precursor alone first goes on depositing at 450 °C in rev-vdW-DF2. In rev-vdW-DF2 at 150 to 400 °C a dose converts or removes nearly all of the main solid in the one layer within reach, so with a deeper reach it might go on. Near or below the simulated amounts of Cl*, DFT's layers rebuild the face or react, so their saturation is unsure, and a real face may go on reacting.", "rev-vdW-DF2": 348.0, "r²SCAN+rVV10": 423.0, "optB88-vdW": 373.0, "RPBE": 473.0}, {"member": "SiH4 and then H2", "note": "With shared crowding, 373 K. Any metal from the precursor by itself grows at this compound face's rates, though it would soon cover the face, so such growth may be false. As the precursor lands, a ligand already lets go of much of its hold on the metal, so its binding includes that, and its first barriers aren't those of the whole molecule. Whether a search finds such a form is partly chance, and can make similar precursors' binding differ by over 2 eV. The precursor's carbon has no sink in the model's main runs, so any that stays shuts the face, and limits the growth by assumption. A lack of deposition by the precursor alone, or a window's upper end, is therefore no sign that it's stable. In the other limit, if its carbon can also become graphite with no barrier, which may be too easy, the precursor alone first goes on depositing at 450 °C in rev-vdW-DF2. In rev-vdW-DF2 at 150 to 400 °C a dose converts or removes nearly all of the main solid in the one layer within reach, so with a deeper reach it might go on. Near or below the simulated amounts of Cl*, DFT's layers rebuild the face or react, so their saturation is unsure, and a real face may go on reacting.", "rev-vdW-DF2": 348.0, "r²SCAN+rVV10": 423.0, "optB88-vdW": 373.0, "RPBE": 473.0}, {"member": "SiHCl3 and then H2", "note": "None up to 923 K in rev-vdW-DF2, r²SCAN+rVV10, optB88-vdW and RPBE. Any metal from the precursor by itself grows at this compound face's rates, though it would soon cover the face, so such growth may be false. As the precursor lands, a ligand already lets go of much of its hold on the metal, so its binding includes that, and its first barriers aren't those of the whole molecule. Whether a search finds such a form is partly chance, and can make similar precursors' binding differ by over 2 eV. The precursor's carbon has no sink in the model's main runs, so any that stays shuts the face, and limits the growth by assumption. A lack of deposition by the precursor alone, or a window's upper end, is therefore no sign that it's stable. In the other limit, if its carbon can also become graphite with no barrier, which may be too easy, the precursor alone first goes on depositing at 450 °C in rev-vdW-DF2. Near or below the simulated amounts of Cl*, DFT's layers rebuild the face or react, so their saturation is unsure, and a real face may go on reacting."}]}, {"quantity": "the width of the film's window of self-limited growth up to 400 °C, in K (25 for each temperature in it)", "methods_and_checks": ["Our own mean-field simulations of thermal ALD on one face of the film, every 25 °C from 50 to 650 °C, with rate constants from plane-wave DFT: rev-vdW-DF2's structures and vibrations, and each functional's single points. The model has only the film's own surface and buries free carbon only where a quantity says so, so it can miss the decomposition that ends a real window. It assumes that by-products never return, so that an uphill cycle can run, that a dose of Si or B limits itself, and that just one layer of a compound film can react in a cycle, and mixes freely. It also assumes that H and a co-reactant's own species don't crowd the precursor's, though in DFT's layers they do. Many windows rest on that, so a note gives rev-vdW-DF2's value with shared crowding where it differs. Each cycle has its own list of steps, whose choice can change a carbon-bearing precursor's growth hundreds of times, and decide whether there is any. A full layer can jam, since a step's products need their whole size in it, which can give a false lack of growth. Growth can be very sensitive to those sizes: making one residue 7% smaller cut one cycle's a hundredfold, and giving fragments that differ only in H their own sizes, in place of one, moved some onsets by over 200 K, in several functionals alike. Growth counts as the film's where it's near its composition, the precursor doesn't go on depositing with its residues, and no one foreign solid stays favoured, with over one atom a nm² of its foreign elements on the face, through all the doses (in unlimited growth, the precursor's) of the last cycle, or of most of the last ones where they swing. One usually is after some dose, so a real film may be impure. Growth doesn't count as self-limited where a longer dose of the precursor, or of a co-reactant with Al or Zn, was found to raise the deposit steeply, to several layers. All four functionals put every checked deposition from a halide, a carbonyl or RuO4 too far uphill, by about half of its enthalpy's mean size, so a lack of growth, or etching, may be false even where they agree. This model missed our pass mark against published processes (70% of each outcome right, and temperatures within 50 K, better than guessing their median and 75% in order). So did an earlier version, whose cases guided its changes. It ran at its own doses, on flat faces, and is fitted to no case, but wasn't built blind to any. Growth counted, self-limited or not, at any temperature that the paper tried, unless one foreign solid stayed favoured. The figures are rev-vdW-DF2's. Its new cases are too few for a pass. Of 6 processes that grew the metal, it grew it in 3, but all of those are just old cases with one more dose. In 6 that grew an oxide or a nitride, it grew no metal, but nothing else either. For 7 precursors, its temperatures of decomposition were a mean 219 K from the published ones (42% of the absolute temperature; +162 K with its sign), or 120 K (23%; +40 K) if their carbon can become graphite, against 85 K for guessing their median. Many of the published ones are only upper bounds, and one is disputed. On the old cases, which are no test of the changes, it grew the metal in 19 of the 24 that did (RPBE in 4, and rev-vdW-DF2 in 2 if every adsorbate crowds every other), and wrongly in 3 of the 11 that didn't. It was off by 78 K (16%; +58 K) in 18 lowest reported temperatures of growth, against 47 K for guessing, and by 267 K (50%; +255 K) in 8 of decomposition, or 126 K (24%; +37 K) with graphite, against 86 K. Temperatures outside 50 to 650 °C count as those ends, and without graphite 9 of the 15 precursors didn't decompose below 650 °C. Most of the processes that grew the metal burn the ligands of Ru, Rh or Ir, and none confirms the model's growth from a chloride, or of a silicide or an aluminide. The model also missed our pass mark on published processes for Co, Cu, Ni, Pt, W and four nitrides, with no silicide or aluminide among them. They were listed beforehand, but the model was then changed after runs on closely related cycles, and a few weren't calculated. In rev-vdW-DF2 it grew the metal in 13 of 15 that did (7 if every adsorbate crowds every other, and 4 in RPBE), though two of those were only a Cu precursor's own decomposition. The count stayed at 13 until more of nitrogen's steps were added, which made it 14, but that came after these results had been seen, so the gain is no test. It grew the metal in just 2 of 12 more that had been set aside as poorer tests. It grew a conducting nitride in 2 of 10 that did, and only from 450 °C. Of 28 that gave an oxide, another nitride or nothing, it wrongly grew the conductor in 11 (4 with that crowding), and nothing in 14. With O₂ or O₃ as the only co-reactant, all 12 processes of Co, Cu, Ni and W really gave oxides, but it gave the metal in 7. It was off by a mean 122 K (23% of the absolute temperature; +89 K with its sign) in 11 lowest reported temperatures of growth, most of all on the nitrides, against 79 K for guessing their median. In 11 temperatures of decomposition, many only bounds and none on Cu or Ni, it was off by 264 K (51%; +264 K), or 135 K (26%; +84 K) with graphite, against 66 K. Those figures count as 650 °C the 2 that didn't grow below that, and the 7 that didn't decompose (1 with graphite)."], "members": [{"member": "Si2Cl6 and then H2", "note": "Any metal from the precursor by itself grows at this compound face's rates, though it would soon cover the face, so such growth may be false. As the precursor lands, a ligand already lets go of much of its hold on the metal, so its binding includes that, and its first barriers aren't those of the whole molecule. Whether a search finds such a form is partly chance, and can make similar precursors' binding differ by over 2 eV. The precursor's carbon has no sink in the model's main runs, so any that stays shuts the face, and limits the growth by assumption. A lack of deposition by the precursor alone, or a window's upper end, is therefore no sign that it's stable. In the other limit, if its carbon can also become graphite with no barrier, which may be too easy, the precursor alone first goes on depositing at 450 °C in rev-vdW-DF2. Near or below the simulated amounts of Cl*, DFT's layers rebuild the face or react, so their saturation is unsure, and a real face may go on reacting.", "rev-vdW-DF2": 0.0, "r²SCAN+rVV10": 0.0, "optB88-vdW": 0.0, "RPBE": 0.0}, {"member": "Si2H6", "note": "With shared crowding, 150 K. Any metal from the precursor by itself grows at this compound face's rates, though it would soon cover the face, so such growth may be false. As the precursor lands, a ligand already lets go of much of its hold on the metal, so its binding includes that, and its first barriers aren't those of the whole molecule. Whether a search finds such a form is partly chance, and can make similar precursors' binding differ by over 2 eV. The precursor's carbon has no sink in the model's main runs, so any that stays shuts the face, and limits the growth by assumption. A lack of deposition by the precursor alone, or a window's upper end, is therefore no sign that it's stable. In the other limit, if its carbon can also become graphite with no barrier, which may be too easy, the precursor alone first goes on depositing at 450 °C in rev-vdW-DF2. In rev-vdW-DF2 at 150 to 400 °C a dose converts or removes nearly all of the main solid in the one layer within reach, so with a deeper reach it might go on. Near or below the simulated amounts of Cl*, DFT's layers rebuild the face or react, so their saturation is unsure, and a real face may go on reacting."}, {"member": "Si3H8", "note": "Any metal from the precursor by itself grows at this compound face's rates, though it would soon cover the face, so such growth may be false. As the precursor lands, a ligand already lets go of much of its hold on the metal, so its binding includes that, and its first barriers aren't those of the whole molecule. Whether a search finds such a form is partly chance, and can make similar precursors' binding differ by over 2 eV. The precursor's carbon has no sink in the model's main runs, so any that stays shuts the face, and limits the growth by assumption. A lack of deposition by the precursor alone, or a window's upper end, is therefore no sign that it's stable. In the other limit, if its carbon can also become graphite with no barrier, which may be too easy, the precursor alone first goes on depositing at 450 °C in rev-vdW-DF2. Near or below the simulated amounts of Cl*, DFT's layers rebuild the face or react, so their saturation is unsure, and a real face may go on reacting.", "rev-vdW-DF2": 200.0, "RPBE": 0.0}, {"member": "SiCl4 and then H2", "note": "Any metal from the precursor by itself grows at this compound face's rates, though it would soon cover the face, so such growth may be false. As the precursor lands, a ligand already lets go of much of its hold on the metal, so its binding includes that, and its first barriers aren't those of the whole molecule. Whether a search finds such a form is partly chance, and can make similar precursors' binding differ by over 2 eV. The precursor's carbon has no sink in the model's main runs, so any that stays shuts the face, and limits the growth by assumption. A lack of deposition by the precursor alone, or a window's upper end, is therefore no sign that it's stable. In the other limit, if its carbon can also become graphite with no barrier, which may be too easy, the precursor alone first goes on depositing at 450 °C in rev-vdW-DF2. Near or below the simulated amounts of Cl*, DFT's layers rebuild the face or react, so their saturation is unsure, and a real face may go on reacting.", "rev-vdW-DF2": 0.0, "r²SCAN+rVV10": 0.0, "optB88-vdW": 0.0, "RPBE": 0.0}, {"member": "SiH2Cl2", "note": "With shared crowding, 0 K. Any metal from the precursor by itself grows at this compound face's rates, though it would soon cover the face, so such growth may be false. As the precursor lands, a ligand already lets go of much of its hold on the metal, so its binding includes that, and its first barriers aren't those of the whole molecule. Whether a search finds such a form is partly chance, and can make similar precursors' binding differ by over 2 eV. The precursor's carbon has no sink in the model's main runs, so any that stays shuts the face, and limits the growth by assumption. A lack of deposition by the precursor alone, or a window's upper end, is therefore no sign that it's stable. In the other limit, if its carbon can also become graphite with no barrier, which may be too easy, the precursor alone first goes on depositing at 450 °C in rev-vdW-DF2. Near or below the simulated amounts of Cl*, DFT's layers rebuild the face or react, so their saturation is unsure, and a real face may go on reacting.", "r²SCAN+rVV10": 0.0, "RPBE": 0.0}, {"member": "SiH2I2", "note": "Any metal from the precursor by itself grows at this compound face's rates, though it would soon cover the face, so such growth may be false. As the precursor lands, a ligand already lets go of much of its hold on the metal, so its binding includes that, and its first barriers aren't those of the whole molecule. Whether a search finds such a form is partly chance, and can make similar precursors' binding differ by over 2 eV. The precursor's carbon has no sink in the model's main runs, so any that stays shuts the face, and limits the growth by assumption. A lack of deposition by the precursor alone, or a window's upper end, is therefore no sign that it's stable. In the other limit, if its carbon can also become graphite with no barrier, which may be too easy, the precursor alone first goes on depositing at 450 °C in rev-vdW-DF2. At 500 °C in optB88-vdW the cycles don't settle, but swing, and their mean is given. Such swings need the model's uniform layer, and may not be real. Near or below the simulated amounts of Cl*, DFT's layers rebuild the face or react, so their saturation is unsure, and a real face may go on reacting.", "rev-vdW-DF2": 0.0, "r²SCAN+rVV10": 0.0, "optB88-vdW": 0.0, "RPBE": 0.0}, {"member": "SiH3CH3", "note": "Any metal from the precursor by itself grows at this compound face's rates, though it would soon cover the face, so such growth may be false. As the precursor lands, a ligand already lets go of much of its hold on the metal, so its binding includes that, and its first barriers aren't those of the whole molecule. Whether a search finds such a form is partly chance, and can make similar precursors' binding differ by over 2 eV. The precursor's carbon has no sink in the model's main runs, so any that stays shuts the face, and limits the growth by assumption. A lack of deposition by the precursor alone, or a window's upper end, is therefore no sign that it's stable. In the other limit, if its carbon can also become graphite with no barrier, which may be too easy, the precursor alone first goes on depositing at 450 °C in rev-vdW-DF2. Near or below the simulated amounts of Cl*, DFT's layers rebuild the face or react, so their saturation is unsure, and a real face may go on reacting.", "rev-vdW-DF2": 150.0, "optB88-vdW": 150.0, "RPBE": 0.0}, {"member": "SiH3Cl", "note": "With shared crowding, 75 K. Any metal from the precursor by itself grows at this compound face's rates, though it would soon cover the face, so such growth may be false. As the precursor lands, a ligand already lets go of much of its hold on the metal, so its binding includes that, and its first barriers aren't those of the whole molecule. Whether a search finds such a form is partly chance, and can make similar precursors' binding differ by over 2 eV. The precursor's carbon has no sink in the model's main runs, so any that stays shuts the face, and limits the growth by assumption. A lack of deposition by the precursor alone, or a window's upper end, is therefore no sign that it's stable. In the other limit, if its carbon can also become graphite with no barrier, which may be too easy, the precursor alone first goes on depositing at 450 °C in rev-vdW-DF2. In rev-vdW-DF2 at 200 to 400 °C a dose converts or removes nearly all of the main solid in the one layer within reach, so with a deeper reach it might go on. Near or below the simulated amounts of Cl*, DFT's layers rebuild the face or react, so their saturation is unsure, and a real face may go on reacting.", "RPBE": 0.0}, {"member": "SiH3N(CH3)2", "note": "With shared crowding, 150 K. At 300 °C rev-vdW-DF2 favours solid C after SiH3N(CH3)2, by 0.87 eV an atom. The model keeps such atoms on top, for another dose to remove, so a real film may be less pure, or that solid. Any metal from the precursor by itself grows at this compound face's rates, though it would soon cover the face, so such growth may be false. As the precursor lands, a ligand already lets go of much of its hold on the metal, so its binding includes that, and its first barriers aren't those of the whole molecule. Whether a search finds such a form is partly chance, and can make similar precursors' binding differ by over 2 eV. The precursor's carbon has no sink in the model's main runs, so any that stays shuts the face, and limits the growth by assumption. A lack of deposition by the precursor alone, or a window's upper end, is therefore no sign that it's stable. In the other limit, if its carbon can also become graphite with no barrier, which may be too easy, the precursor alone first goes on depositing at 450 °C in rev-vdW-DF2. At 200 °C in rev-vdW-DF2 the cycles don't settle, but swing, and their mean is given. Such swings need the model's uniform layer, and may not be real. In rev-vdW-DF2 at 200 to 400 °C a dose converts or removes nearly all of the main solid in the one layer within reach, so with a deeper reach it might go on. Near or below the simulated amounts of Cl*, DFT's layers rebuild the face or react, so their saturation is unsure, and a real face may go on reacting.", "optB88-vdW": 200.0, "RPBE": 0.0}, {"member": "SiH4", "note": "With shared crowding, 150 K. Any metal from the precursor by itself grows at this compound face's rates, though it would soon cover the face, so such growth may be false. As the precursor lands, a ligand already lets go of much of its hold on the metal, so its binding includes that, and its first barriers aren't those of the whole molecule. Whether a search finds such a form is partly chance, and can make similar precursors' binding differ by over 2 eV. The precursor's carbon has no sink in the model's main runs, so any that stays shuts the face, and limits the growth by assumption. A lack of deposition by the precursor alone, or a window's upper end, is therefore no sign that it's stable. In the other limit, if its carbon can also become graphite with no barrier, which may be too easy, the precursor alone first goes on depositing at 450 °C in rev-vdW-DF2. In rev-vdW-DF2 at 150 to 400 °C a dose converts or removes nearly all of the main solid in the one layer within reach, so with a deeper reach it might go on. Near or below the simulated amounts of Cl*, DFT's layers rebuild the face or react, so their saturation is unsure, and a real face may go on reacting."}, {"member": "SiH4 and then H2", "note": "Any metal from the precursor by itself grows at this compound face's rates, though it would soon cover the face, so such growth may be false. As the precursor lands, a ligand already lets go of much of its hold on the metal, so its binding includes that, and its first barriers aren't those of the whole molecule. Whether a search finds such a form is partly chance, and can make similar precursors' binding differ by over 2 eV. The precursor's carbon has no sink in the model's main runs, so any that stays shuts the face, and limits the growth by assumption. A lack of deposition by the precursor alone, or a window's upper end, is therefore no sign that it's stable. In the other limit, if its carbon can also become graphite with no barrier, which may be too easy, the precursor alone first goes on depositing at 450 °C in rev-vdW-DF2. In rev-vdW-DF2 at 150 to 400 °C a dose converts or removes nearly all of the main solid in the one layer within reach, so with a deeper reach it might go on. Near or below the simulated amounts of Cl*, DFT's layers rebuild the face or react, so their saturation is unsure, and a real face may go on reacting."}, {"member": "SiHCl3 and then H2", "note": "Any metal from the precursor by itself grows at this compound face's rates, though it would soon cover the face, so such growth may be false. As the precursor lands, a ligand already lets go of much of its hold on the metal, so its binding includes that, and its first barriers aren't those of the whole molecule. Whether a search finds such a form is partly chance, and can make similar precursors' binding differ by over 2 eV. The precursor's carbon has no sink in the model's main runs, so any that stays shuts the face, and limits the growth by assumption. A lack of deposition by the precursor alone, or a window's upper end, is therefore no sign that it's stable. In the other limit, if its carbon can also become graphite with no barrier, which may be too easy, the precursor alone first goes on depositing at 450 °C in rev-vdW-DF2. Near or below the simulated amounts of Cl*, DFT's layers rebuild the face or react, so their saturation is unsure, and a real face may go on reacting.", "rev-vdW-DF2": 0.0, "r²SCAN+rVV10": 0.0, "optB88-vdW": 0.0, "RPBE": 0.0}]}]}